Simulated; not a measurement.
{"title": "Ordered monolayers of R–SH (R = phenyl) on bare RuAl(110)", "method": "Plane-wave PAW DFT in VASP 6.6.1, at 0 K with no vibrations. rev-vdW-DF2 relaxed the structures, and r²SCAN+rVV10, optB88-vdW and BEEF-vdW are single points on those. The three vdW-DFs use VASP's recommended PAW datasets at 500 eV, and r²SCAN+rVV10 harder ones at 600 eV. The single points have real-space projectors, a dipole correction and on a metal a finer mesh of k-points than the relaxations. Smearing is Gaussian, of 0.15 eV on a metal and otherwise 0.03, and energies are extrapolated to none. At each density, rigid molecules with extended chains were packed from random starts, the learned potential PET-MAD-S with D3 relaxed and varied the best of those, and DFT relaxed the lowest few. The free molecule is the lowest of up to four conformers, with its chain extended. A further search started with a ring lying flat on the face, and kept only layers whose every molecule is bound to it.", "known_errors": "This kind of calculation missed our marks against measured monolayers, each of which was compared at its measured density, or else at the one with the lowest energy per molecule. For 33 layers the change of work function was off by 0.5 to 0.6 eV (69 to 87%, by the functional), mostly too negative, which is about as poor as guessing one value. Only 8 of those were measured from a clean face, and there rev-vdW-DF2 was off by 0.4 eV (56%). The tilts of 22 were off by 23° (109%), mostly too large. The thicknesses of 13 were off by 18%, and the densities of 18 by 19%, both mostly too small. The energies are unchecked. A second, harder search of 55 random layers found a packing over 0.1 eV lower for 3 of them, by up to 0.3 eV (16%). It moved their changes of work function, which depend strongly on the packing, by about 0.14 eV (12%) on average, and by up to 1.6 eV. Finer k-points moved 16 layers' energies by at most 0.02 eV (0.3% on average). The layer is a perfect crystal with at most three molecules in its cell, on a flat face. So small a cell can space the heads unevenly, which overstates a layer's crowding. A real layer has disordered chains, domains and pinholes, and may rebuild the face, as thiolates do on Cu, Ag and Au by binding adatoms. The search started from the stated form of the head, with acidic protons free to move, so another form may be lower. No barrier to forming the layer, or to its falling apart, was calculated. The energies leave out the entropy that a gas loses on binding, and any solvent, so they don't by themselves say which density forms. ", "face": {"name": "bare RuAl(110)", "made": "The slab was cut from the bulk crystal, with 4 atomic layers. The lowest 2 are held at the bulk's places. It keeps the lattice constants of r²SCAN+rVV10, and was relaxed again in each layer's own cell.", "caveat": "In r²SCAN+rVV10 this slab is slightly lower with weak magnetic moments, which may be an artefact of the functional."}, "molecule": {"formula": "C₆H₆S", "smiles": "Sc1ccccc1", "R": "phenyl"}, "equation": "R–SH → RS* + ½ H₂", "notation": "* marks what is on the face, and a negative energy is downhill from the clean face and the gas. A tilt is from the face's normal, and the thickness runs from the clean face's highest atom to each molecule's highest, both other than H, and is averaged over the cell's molecules. The change of work function is that of the vacuum level over the face, against that under the slab.", "layers": [{"molecules_per_nm²": 3.99, "area_per_molecule_Å²": 25.1, "molecules_in_the_cell": 2, "k_points": "7×5", "energy_of_the_equation_per_molecule_eV": {"rev-vdW-DF2": -2.5, "r²SCAN+rVV10": -2.74, "optB88-vdW": -2.33, "BEEF-vdW": -1.64}, "energy_per_area_in_rev-vdW-DF2_eV_per_nm²": -10.0, "change_of_work_function_eV": {"rev-vdW-DF2": -1.63, "r²SCAN+rVV10": -1.68, "optB88-vdW": -1.59, "BEEF-vdW": -1.51}, "work_function_of_the_clean_slab_eV": {"rev-vdW-DF2": 4.94, "r²SCAN+rVV10": 4.81, "optB88-vdW": 4.92, "BEEF-vdW": 4.91}, "tilt_of_each_tail_degrees": [85, 16], "thickness_Å": 4.4, "each_molecule's_bonds_to_the_face_Å": ["C–Ru 2.18, C–Ru 2.19, C–Ru 2.21, C–Ru 2.22, C–Al 2.24, C–Ru 2.30, S–Ru 2.31, S–Ru 2.32, S–Al 2.41, C–Ru 2.46", "S–Ru 2.35, S–Ru 2.36, S–Al 2.48"], "packings_relaxed_with_the_potential": 78, "DFT's_other_packings_above_it_eV_per_molecule": [0.15, 0.15], "doubts": ["Some of these results are doubtful; see the notes after them."], "notes_on_the_results": {"doubts": ["A ring has leant over, and binds the metal through its own carbons, so its values are unlike an upright layer's, which in BEEF-vdW is often the lower."]}}, {"molecules_per_nm²": 3.19, "area_per_molecule_Å²": 31.3, "molecules_in_the_cell": 2, "k_points": "5×6", "energy_of_the_equation_per_molecule_eV": {"rev-vdW-DF2": -2.79, "r²SCAN+rVV10": -2.97, "optB88-vdW": -2.64, "BEEF-vdW": -1.97}, "energy_per_area_in_rev-vdW-DF2_eV_per_nm²": -8.9, "change_of_work_function_eV": {"rev-vdW-DF2": -1.27, "r²SCAN+rVV10": -1.3, "optB88-vdW": -1.23, "BEEF-vdW": -1.14}, "work_function_of_the_clean_slab_eV": {"rev-vdW-DF2": 4.95, "r²SCAN+rVV10": 4.82, "optB88-vdW": 4.92, "BEEF-vdW": 4.91}, "tilt_of_each_tail_degrees": [39, 89], "thickness_Å": 4.0, "each_molecule's_bonds_to_the_face_Å": ["S–Ru 2.28, S–Ru 2.41", "C–Ru 2.17, C–Ru 2.22, C–Al 2.30, C–Ru 2.31, C–Ru 2.32, S–Ru 2.32, S–Ru 2.37, C–Ru 2.37, S–Al 2.54"], "packings_relaxed_with_the_potential": 61, "doubts": ["Some of these results are doubtful; see the notes after them."], "notes_on_the_results": {"doubts": ["A ring has leant over, and binds the metal through its own carbons, so its values are unlike an upright layer's, which in BEEF-vdW is often the lower."]}}], "between_the_densities": {"molecules_per_nm²_with_the_lowest_energy_per_molecule": {"rev-vdW-DF2": 3.19, "r²SCAN+rVV10": 3.19, "optB88-vdW": 3.19, "BEEF-vdW": 3.19}, "one_density_is_within_0.05_eV_of_the_lowest_in_every_method": true, "energy_of_each_added_molecule_eV": {"from 3.19 to 3.99 per nm²": {"rev-vdW-DF2": -1.4, "r²SCAN+rVV10": -1.8, "optB88-vdW": -1.1, "BEEF-vdW": -0.3}}, "note": "An added molecule's energy is a small difference between two layers, which magnifies their errors several times."}, "structure_of_one_layer": {"molecules_per_nm²": 3.99, "cell_Å": [[5.954, 0.0, 0.0], [0.0, 8.42, 0.0], [0.0, 0.0, 30.0]], "atoms_Å": ["Ru 2.98 6.31 1.00 held", "Al 4.47 0.00 1.00 held", "Ru 2.98 0.00 3.10 held", "Al 4.47 2.10 3.10 held", "Ru 2.96 2.12 5.22", "Al 4.47 4.23 5.24", "Ru 3.04 4.18 7.70", "Al 4.48 6.32 7.24", "Ru 2.98 2.10 1.00 held", "Al 4.47 4.21 1.00 held", "Ru 2.98 4.21 3.10 held", "Al 4.47 6.31 3.10 held", "Ru 2.98 6.31 5.25", "Al 4.46 -0.00 5.22", "Ru 2.92 0.02 7.56", "Al 4.49 2.14 7.07", "Ru 0.00 6.31 1.00 held", "Al 1.49 0.00 1.00 held", "Ru 0.00 0.00 3.10 held", "Al 1.49 2.10 3.10 held", "Ru 0.01 2.10 5.17", "Al 1.49 4.21 5.26", "Ru -0.02 4.21 7.45", "Al 1.47 6.16 7.23", "Ru 0.00 2.10 1.00 held", "Al 1.49 4.21 1.00 held", "Ru 0.00 4.21 3.10 held", "Al 1.49 6.31 3.10 held", "Ru 0.00 6.33 5.21", "Al 1.49 -0.00 5.24", "Ru -0.02 0.02 7.54", "Al 1.45 2.15 7.25", "S -1.52 0.85 9.10", "C -1.69 2.68 9.23", "C -0.44 3.42 9.45", "C -0.59 4.84 9.49", "C -1.98 5.34 9.45", "C -3.11 4.55 9.84", "C -2.97 3.15 9.67", "H 0.35 2.92 10.02", "H 0.13 5.46 10.02", "H -2.11 6.43 9.58", "H -4.01 4.99 10.27", "H -3.75 2.44 9.96", "S 1.44 7.65 9.21", "C 1.22 8.24 10.90", "C 2.22 8.90 11.63", "C 2.00 9.24 12.97", "C 0.80 8.92 13.60", "C -0.19 8.23 12.88", "C 0.02 7.89 11.54", "H 3.18 9.13 11.17", "H 2.79 9.76 13.52", "H 0.63 9.18 14.64", "H -1.13 7.95 13.36", "H -0.75 7.34 11.00"]}, "run_times": ["rev-vdW-DF2 relaxation of a molecule in VASP, with the learned potential PET-MAD-S choosing the steps (13 atoms): 258 s on 32 vCPUs (AMD EPYC).", "single points of a molecule in VASP, in rev-vdW-DF2, optB88-vdW, BEEF-vdW (13 atoms): 193 s on 32 vCPUs (AMD EPYC).", "single points of a molecule in VASP, in r²SCAN+rVV10 (13 atoms): 223 s on 32 vCPUs (AMD EPYC).", "rev-vdW-DF2 relaxation of a molecule in VASP, with the learned potential PET-MAD-S choosing the steps (2 atoms): 160 s on 8 vCPUs (AMD EPYC).", "single points of a molecule in VASP, in rev-vdW-DF2, optB88-vdW, BEEF-vdW (2 atoms): 206 s on 8 vCPUs (AMD EPYC).", "single points of a molecule in VASP, in r²SCAN+rVV10 (2 atoms): 183 s on 8 vCPUs (AMD EPYC).", "search over packings with the learned potential PET-MAD-S and D3, 4 runs (56 to 64 atoms): 266 to 428 s each on 32 vCPUs (AMD EPYC, Intel Xeon).", "rev-vdW-DF2 relaxation in VASP, with the learned potential PET-MAD-S choosing the steps, 5 runs (56 to 64 atoms): 1,165 to 2,079 s each on 32 vCPUs (AMD EPYC, Intel Xeon).", "rev-vdW-DF2 relaxation in VASP, with the learned potential PET-MAD-S choosing the steps, 6 runs (32 to 40 atoms): 639 to 1,618 s each on 16 vCPUs (AMD EPYC, Intel Xeon).", "single points in VASP, in rev-vdW-DF2, optB88-vdW, BEEF-vdW, 3 runs (56 to 64 atoms): 1,276 to 2,755 s each on 32 vCPUs (AMD EPYC).", "single points in VASP, in rev-vdW-DF2, optB88-vdW, BEEF-vdW, 3 runs (32 to 40 atoms): 1,832 to 3,586 s each on 16 vCPUs (AMD EPYC).", "single points in VASP, in r²SCAN+rVV10, 4 runs (32 to 64 atoms): 2,113 to 3,332 s each on 32 vCPUs (AMD EPYC, Intel Xeon).", "single points in VASP, in rev-vdW-DF2, with spin, 2 runs (56 to 64 atoms): 530 to 1,181 s each on 32 vCPUs (Intel Xeon)."]}